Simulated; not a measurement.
{"series": "Ordered monolayers: R = undecyl; bare Co(0001); 4.76 molecules per nm²", "what_changes": "the head", "about": "These values are gathered from the members' own records, and the series may have further members that aren't given here. A pair of members is compared in the methods that have both. The methods disagree on it if two put it in opposite orders, each by more than any stated margin, and it's otherwise too close to tell if one is within that margin. Signs are counted likewise. A percentage is null where the mean size is within the margin. Agreement between methods doesn't show that they're right.", "quantities": [{"quantity": "the energy of the equation, per molecule, in eV", "methods_and_checks": ["Plane-wave PAW DFT in VASP 6.6.1, at 0 K with no vibrations. rev-vdW-DF2 relaxed the structures, and r²SCAN+rVV10, optB88-vdW and BEEF-vdW are single points on those. These calculations missed our marks against measured monolayers, as their changes of work function are off by 69 to 87%, mostly too negative, and their energies are unchecked. A second, harder search of 55 random layers found a packing over 0.1 eV lower for 3 of them, by up to 0.3 eV (16%). It moved their changes of work function, which depend strongly on the packing, by about 0.14 eV (12%) on average, and by up to 1.6 eV."], "members": [{"member": "R–COOH → RCOO* + ½ H₂", "rev-vdW-DF2": -1.9, "r²SCAN+rVV10": -1.96, "optB88-vdW": -2.38, "BEEF-vdW": -1.48}, {"member": "R–PO(OH)₂ → RPO₃H* + ½ H₂", "rev-vdW-DF2": -2.57, "r²SCAN+rVV10": -2.7, "optB88-vdW": -3.03, "BEEF-vdW": -1.91}, {"member": "R–SH → RS* + ½ H₂", "rev-vdW-DF2": -2.57, "r²SCAN+rVV10": -2.56, "optB88-vdW": -2.87, "BEEF-vdW": -1.85}], "agreement": {"margin": 0.1, "all methods": {"on_each_member's_sign": {"agree": 3, "disagree": 0}, "on_each_pair's_order": {"agree": 2, "disagree": 0, "too_close_to_tell": 1}}, "r²SCAN+rVV10 against rev-vdW-DF2": {"on_each_member's_sign": {"agree": 3, "disagree": 0}, "on_each_pair's_order": {"agree": 2, "disagree": 0, "too_close_to_tell": 1}, "mean_difference": -0.06, "mean_absolute_difference_as_percent_of_the_mean_size": 2.8, "mean_absolute_difference_in_changes_between_members_as_percent_of_their_mean_size": 20.9}, "optB88-vdW against rev-vdW-DF2": {"on_each_member's_sign": {"agree": 3, "disagree": 0}, "on_each_pair's_order": {"agree": 2, "disagree": 0, "too_close_to_tell": 1}, "mean_difference": -0.413, "mean_absolute_difference_as_percent_of_the_mean_size": 17.6, "mean_absolute_difference_in_changes_between_members_as_percent_of_their_mean_size": 26.9}, "BEEF-vdW against rev-vdW-DF2": {"on_each_member's_sign": {"agree": 3, "disagree": 0}, "on_each_pair's_order": {"agree": 2, "disagree": 0, "too_close_to_tell": 1}, "mean_difference": 0.6, "mean_absolute_difference_as_percent_of_the_mean_size": 25.6, "mean_absolute_difference_in_changes_between_members_as_percent_of_their_mean_size": 44.8}}}, {"quantity": "the change of work function, in eV", "methods_and_checks": ["Plane-wave PAW DFT in VASP 6.6.1, at 0 K with no vibrations. rev-vdW-DF2 relaxed the structures, and r²SCAN+rVV10, optB88-vdW and BEEF-vdW are single points on those. These calculations missed our marks against measured monolayers, as their changes of work function are off by 69 to 87%, mostly too negative, and their energies are unchecked. A second, harder search of 55 random layers found a packing over 0.1 eV lower for 3 of them, by up to 0.3 eV (16%). It moved their changes of work function, which depend strongly on the packing, by about 0.14 eV (12%) on average, and by up to 1.6 eV."], "members": [{"member": "R–COOH → RCOO* + ½ H₂", "rev-vdW-DF2": -1.52, "r²SCAN+rVV10": -1.54, "optB88-vdW": -1.46, "BEEF-vdW": -1.3}, {"member": "R–PO(OH)₂ → RPO₃H* + ½ H₂", "rev-vdW-DF2": -1.74, "r²SCAN+rVV10": -1.78, "optB88-vdW": -1.69, "BEEF-vdW": -1.55}, {"member": "R–SH → RS* + ½ H₂", "rev-vdW-DF2": -1.83, "r²SCAN+rVV10": -1.89, "optB88-vdW": -1.78, "BEEF-vdW": -1.64}], "agreement": {"margin": 0.3, "all methods": {"on_each_member's_sign": {"agree": 3, "disagree": 0}, "on_each_pair's_order": {"agree": 1, "disagree": 0, "too_close_to_tell": 2}}, "r²SCAN+rVV10 against rev-vdW-DF2": {"on_each_member's_sign": {"agree": 3, "disagree": 0}, "on_each_pair's_order": {"agree": 1, "disagree": 0, "too_close_to_tell": 2}, "mean_difference": -0.04, "mean_absolute_difference_as_percent_of_the_mean_size": 2.4, "mean_absolute_difference_in_changes_between_members_as_percent_of_their_mean_size": null}, "optB88-vdW against rev-vdW-DF2": {"on_each_member's_sign": {"agree": 3, "disagree": 0}, "on_each_pair's_order": {"agree": 1, "disagree": 0, "too_close_to_tell": 2}, "mean_difference": 0.0533, "mean_absolute_difference_as_percent_of_the_mean_size": 3.1, "mean_absolute_difference_in_changes_between_members_as_percent_of_their_mean_size": null}, "BEEF-vdW against rev-vdW-DF2": {"on_each_member's_sign": {"agree": 3, "disagree": 0}, "on_each_pair's_order": {"agree": 1, "disagree": 0, "too_close_to_tell": 2}, "mean_difference": 0.2, "mean_absolute_difference_as_percent_of_the_mean_size": 11.8, "mean_absolute_difference_in_changes_between_members_as_percent_of_their_mean_size": null}}}]}